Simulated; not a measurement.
{"series": "Wet etching by F⁻, with 3 further water molecules: Si–OSi(OH)₃, with OH or CH₃ on the centre", "what_changes": "the number of CH₃ groups on the centre", "about": "These values are gathered from the members' own records, and the series may have further members that aren't given here. A pair of members is compared in the methods that have both. The methods disagree on it if two put it in opposite orders, each by more than any stated margin, and it's otherwise too close to tell if one is within that margin. Signs are counted likewise. A percentage is null where the mean size is within the margin. Agreement between methods doesn't show that they're right.", "quantities": [{"quantity": "the free-energy barrier at 25 °C, in kJ/mol, as the largest rise from the separate reactants, their complex or an intermediate", "methods_and_checks": ["Each cluster is a free molecule, whose name gives the bond that breaks after a dash, or as atoms 1 and 2 of its SMILES, and one step's rate isn't a film's etch rate. The functionals' values are def2-TZVPD single points by PySCF 2.15.1, in SMD water unless another continuum is named, on B3LYP-D4's structures, which a learned potential proposed, and with B3LYP-D4's vibrations. Any CCSD(T) is Psi4 1.11's DLPNO, with MP2's correction to the basis limit and ωB97M-V's solvation. The separate reactants are the cluster alone, and the etchant with its waters, each at 1 mol/L but for water, which is pure. Every method's barrier is along the path whose top is the lowest found by ωB97M-V, though it may start from a minimum beside that path, and every method's highest free energy is on that same path, which needn't be the lowest by the other methods. These calculations missed their check against measurements. ωB97M-V's barriers are 13 kJ/mol (17%) off on average for molecules in water, and order 49 of 53 clearly different pairs rightly, but its differences are about as far off as the measured ones are large. Against films' etch rates it's 27 kJ/mol (30%) off for Si, Ge and their compounds, and 44 (54%) too low for metals' oxides. It orders only 24 of 35 clear pairs of films rightly, and wrongly makes nitride faster than silica in dilute HF, and Ge slower than Si in H₂O₂."], "members": [{"member": "Si(OH)₃–OSi(OH)₃", "note": "Associative.", "ωB97M-V": 54.3, "PBE0-D3(BJ)": 62.9, "r²SCAN-D4": 57.6, "LC-ωPBE-D3(BJ)": 63.0, "CCSD(T)": 52.8, "ωB97M-V in C-PCM": 54.6}, {"member": "Si(CH₃)(OH)₂–OSi(OH)₃", "note": "Associative.", "ωB97M-V": 59.8, "PBE0-D3(BJ)": 67.9, "r²SCAN-D4": 63.4, "LC-ωPBE-D3(BJ)": 70.6, "ωB97M-V in C-PCM": 62.1}, {"member": "Si(CH₃)₂(OH)–OSi(OH)₃", "note": "Associative.", "ωB97M-V": 70.0, "PBE0-D3(BJ)": 79.0, "r²SCAN-D4": 73.0, "LC-ωPBE-D3(BJ)": 83.4, "ωB97M-V in C-PCM": 71.6}, {"member": "Si(CH₃)₃–OSi(OH)₃", "note": "Associative.", "ωB97M-V": 87.5, "PBE0-D3(BJ)": 97.6, "r²SCAN-D4": 87.9, "LC-ωPBE-D3(BJ)": 101.1, "CCSD(T)": 97.3, "ωB97M-V in C-PCM": 86.9}], "agreement": {"margin": 4.0, "all methods": {"on_each_member's_sign": {"agree": 4, "disagree": 0}, "on_each_pair's_order": {"agree": 6, "disagree": 0}}, "PBE0-D3(BJ) against ωB97M-V": {"on_each_member's_sign": {"agree": 4, "disagree": 0}, "on_each_pair's_order": {"agree": 6, "disagree": 0}, "mean_difference": 8.95, "mean_absolute_difference_as_percent_of_the_mean_size": 13.2, "mean_absolute_difference_in_changes_between_members_as_percent_of_their_mean_size": 5.8}, "r²SCAN-D4 against ωB97M-V": {"on_each_member's_sign": {"agree": 4, "disagree": 0}, "on_each_pair's_order": {"agree": 6, "disagree": 0}, "mean_difference": 2.58, "mean_absolute_difference_as_percent_of_the_mean_size": 3.8, "mean_absolute_difference_in_changes_between_members_as_percent_of_their_mean_size": 9.0}, "LC-ωPBE-D3(BJ) against ωB97M-V": {"on_each_member's_sign": {"agree": 4, "disagree": 0}, "on_each_pair's_order": {"agree": 6, "disagree": 0}, "mean_difference": 11.6, "mean_absolute_difference_as_percent_of_the_mean_size": 17.1, "mean_absolute_difference_in_changes_between_members_as_percent_of_their_mean_size": 15.8}, "ωB97M-V in C-PCM against ωB97M-V": {"on_each_member's_sign": {"agree": 4, "disagree": 0}, "on_each_pair's_order": {"agree": 6, "disagree": 0}, "mean_difference": 0.9, "mean_absolute_difference_as_percent_of_the_mean_size": 1.8, "mean_absolute_difference_in_changes_between_members_as_percent_of_their_mean_size": 9.1}, "CCSD(T) against ωB97M-V": {"on_each_member's_sign": {"agree": 2, "disagree": 0}, "on_each_pair's_order": {"agree": 1, "disagree": 0}, "mean_difference": 4.15, "mean_absolute_difference_as_percent_of_the_mean_size": 8.0, "mean_absolute_difference_in_changes_between_members_as_percent_of_their_mean_size": 34.0}}}, {"quantity": "the path's highest free energy above the separate reactants at 25 °C, in kJ/mol", "methods_and_checks": ["Each cluster is a free molecule, whose name gives the bond that breaks after a dash, or as atoms 1 and 2 of its SMILES, and one step's rate isn't a film's etch rate. The functionals' values are def2-TZVPD single points by PySCF 2.15.1, in SMD water unless another continuum is named, on B3LYP-D4's structures, which a learned potential proposed, and with B3LYP-D4's vibrations. Any CCSD(T) is Psi4 1.11's DLPNO, with MP2's correction to the basis limit and ωB97M-V's solvation. The separate reactants are the cluster alone, and the etchant with its waters, each at 1 mol/L but for water, which is pure. Every method's barrier is along the path whose top is the lowest found by ωB97M-V, though it may start from a minimum beside that path, and every method's highest free energy is on that same path, which needn't be the lowest by the other methods. These calculations missed their check against measurements. ωB97M-V's barriers are 13 kJ/mol (17%) off on average for molecules in water, and order 49 of 53 clearly different pairs rightly, but its differences are about as far off as the measured ones are large. Against films' etch rates it's 27 kJ/mol (30%) off for Si, Ge and their compounds, and 44 (54%) too low for metals' oxides. It orders only 24 of 35 clear pairs of films rightly, and wrongly makes nitride faster than silica in dilute HF, and Ge slower than Si in H₂O₂."], "members": [{"member": "Si(OH)₃–OSi(OH)₃", "ωB97M-V": 49.9, "PBE0-D3(BJ)": 49.4, "r²SCAN-D4": 39.9, "LC-ωPBE-D3(BJ)": 61.9, "CCSD(T)": 52.6, "ωB97M-V in C-PCM": 40.8}, {"member": "Si(CH₃)(OH)₂–OSi(OH)₃", "ωB97M-V": 59.8, "PBE0-D3(BJ)": 63.8, "r²SCAN-D4": 53.6, "LC-ωPBE-D3(BJ)": 70.6, "ωB97M-V in C-PCM": 57.0}, {"member": "Si(CH₃)₂(OH)–OSi(OH)₃", "ωB97M-V": 70.0, "PBE0-D3(BJ)": 76.2, "r²SCAN-D4": 65.8, "LC-ωPBE-D3(BJ)": 83.4, "ωB97M-V in C-PCM": 67.3}, {"member": "Si(CH₃)₃–OSi(OH)₃", "ωB97M-V": 87.5, "PBE0-D3(BJ)": 97.6, "r²SCAN-D4": 87.9, "LC-ωPBE-D3(BJ)": 101.1, "CCSD(T)": 97.3, "ωB97M-V in C-PCM": 86.9}], "agreement": {"margin": 4.0, "all methods": {"on_each_member's_sign": {"agree": 4, "disagree": 0}, "on_each_pair's_order": {"agree": 6, "disagree": 0}}, "PBE0-D3(BJ) against ωB97M-V": {"on_each_member's_sign": {"agree": 4, "disagree": 0}, "on_each_pair's_order": {"agree": 6, "disagree": 0}, "mean_difference": 4.95, "mean_absolute_difference_as_percent_of_the_mean_size": 7.8, "mean_absolute_difference_in_changes_between_members_as_percent_of_their_mean_size": 27.6}, "r²SCAN-D4 against ωB97M-V": {"on_each_member's_sign": {"agree": 4, "disagree": 0}, "on_each_pair's_order": {"agree": 6, "disagree": 0}, "mean_difference": -5.0, "mean_absolute_difference_as_percent_of_the_mean_size": 7.8, "mean_absolute_difference_in_changes_between_members_as_percent_of_their_mean_size": 27.0}, "LC-ωPBE-D3(BJ) against ωB97M-V": {"on_each_member's_sign": {"agree": 4, "disagree": 0}, "on_each_pair's_order": {"agree": 6, "disagree": 0}, "mean_difference": 12.4, "mean_absolute_difference_as_percent_of_the_mean_size": 18.6, "mean_absolute_difference_in_changes_between_members_as_percent_of_their_mean_size": 8.0}, "ωB97M-V in C-PCM against ωB97M-V": {"on_each_member's_sign": {"agree": 4, "disagree": 0}, "on_each_pair's_order": {"agree": 6, "disagree": 0}, "mean_difference": -3.8, "mean_absolute_difference_as_percent_of_the_mean_size": 5.7, "mean_absolute_difference_in_changes_between_members_as_percent_of_their_mean_size": 20.8}, "CCSD(T) against ωB97M-V": {"on_each_member's_sign": {"agree": 2, "disagree": 0}, "on_each_pair's_order": {"agree": 1, "disagree": 0}, "mean_difference": 6.25, "mean_absolute_difference_as_percent_of_the_mean_size": 9.1, "mean_absolute_difference_in_changes_between_members_as_percent_of_their_mean_size": 18.9}}}]}